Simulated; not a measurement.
{"material": "P-3m1 Pr₂O₂Se(01-11) on C2/m GaTe(20-1)", "family": "junctions of semiconductors and insulators", "design": {"substrate": "GaTe", "film": "Pr2O2Se", "fit": 1}, "method": "One abrupt interface between two stoichiometric slabs in vacuum, at 0 K, with the film strained to the substrate. Indices are on the axes of each space group's standard setting. Each crystal was relaxed beforehand in r²SCAN+rVV10 in VASP. The learned potential PET-MAD ranked its faces and endings, and with D3 chose the arrangement, and but for magnetic metals and some other magnets set the film's thinning and inner displacements and each slab's far face, which DFT holds as they are. r²SCAN+rVV10 in our DFT code (PAW, 480 eV, dipole correction) relaxed up to 6 Å on each side of the interface, and the same atoms of each slab alone, for up to three pairs of endings. The values are those of the pair with the highest work of separation less the cost of its two cuts, which is the potential's less what the bare slabs gain in DFT. Band edges are those of the unstrained bulk crystals in HSE06, plus any spin–orbit shift from r²SCAN in VASP, lined up by the atoms' potentials in each slab's middle, and followed to the interface along any field there.", "check_against_measurements": {"summary": "The valence offsets were compared with published measurements on 103 pairs, whatever face was measured, and the conduction offsets on 40, many of them derived from measured gaps. They were 0.91 and 0.93 eV off (root mean square). Half of the valence offsets were within 0.38 eV, but 19 missed by over 1 eV, and the worst by 3.9 eV. Sorted afterwards, those with a face that is said to be made neutral by a partly filled plane, or with a warning of a field, did no better than predicting no change, and those with a gap of over 6 eV were about 1.2 eV off. The work and the dipole are unchecked. About a fifth of the library was added after this comparison: most of its magnets, ordered alloys and semimetals, every crystal of over 24 atoms, and those with Pr, Nd or a noble gas.", "properties": {"valence offset": {"bar": "missed, with a mean error in a change of 0.92 eV, against a bar of 0.35 and 1.76 for predicting no change", "least_change_taken_as_resolved": "0.95 eV"}, "conduction offset": {"bar": "missed, with a mean error in a change of 0.70 eV, against a bar of 0.35 and 1.42 for predicting no change", "least_change_taken_as_resolved": "0.95 eV"}}}, "known_limit": "Our DFT code often warns that a k-mesh, which is shifted off Γ, lacks the crystal's symmetry. For 107 bulk crystals with that warning, the HSE06 gaps were within 0.1 eV of VASP's. Its effect on the slabs is untested.", "warnings": ["The 4f electrons of Pr are held in the core, as for a trivalent atom, by pslibrary's PAW files with an added f projector that was set by agreement with VASP.", "In real Pr₂O₂Se, 4f levels can lie inside this gap, which may then be narrower, and neither code has them.", "Nothing tests how far the two crystals would react in time, or whether this interface could be grown. Other faces, endings or oxygen contents can give very different values."], "substrate": {"formula": "GaTe", "space_group": "C2/m", "lattice_lengths_A": [17.613, 4.071, 10.493], "face": "(20-1)", "cells_in_the_ending": 1, "outer_planes_before_relaxing": "Te, Te₂ at 0.8 Å, Ga₂ at 1.5 Å, Ga at 2.4 Å", "on_the_relaxed_bare_face": "each element's outermost atom lies at a depth of 0.0 Å for Te and 1.3 Å for Ga", "hse06_gap_eV": 1.65, "r2scan_rvv10_gap_without_spin_orbit_coupling_eV": 1.33, "spin_orbit_coupling_included": true, "bare_ionisation_energy_eV": 5.04, "bare_electron_affinity_eV": 3.39}, "film": {"formula": "Pr2O2Se", "space_group": "P-3m1", "lattice_lengths_A": [4.028, 4.028, 7.082], "face": "(01-11)", "cells_in_the_ending": 1, "outer_planes_before_relaxing": "O, Pr₂Se at 0.9 Å, O at 1.8 Å", "on_the_relaxed_bare_face": "each element's outermost atom lies at a depth of 0.0 Å for O, 0.5 Å for Se and 0.6 Å for Pr", "note": "The lattice lengths are the unstrained crystal's, and the bare levels the strained film's.", "hse06_gap_eV": 3.0, "r2scan_rvv10_gap_without_spin_orbit_coupling_eV": 2.47, "spin_orbit_coupling_included": true, "bare_ionisation_energy_eV": 5.23, "bare_electron_affinity_eV": 2.23}, "fit": "3 cells of Pr₂O₂Se(01-11) on 2 of GaTe(20-1), with [1-213] along [010], in 96.4 Å² and 162 atoms; the film is strained by +4.7% and −3.5% in the plane and +0.1% along its normal", "values": {"valence_offset_eV": -0.14, "conduction_offset_eV": 1.21, "work_of_separation_J_per_m2": 0.32, "shortest_distance_across_A": 3.24, "interface_dipole_eV": 0.05, "alignment": "between types I and II, as the two valence edges are nearly level"}, "standard_errors": {}, "definitions": {"valence_offset_eV": "The film's valence edge less the substrate's.", "conduction_offset_eV": "The film's conduction edge less the substrate's.", "work_of_separation_J_per_m2": "The energy to part the interface into two relaxed slabs, with the film still strained.", "shortest_distance_across_A": "The shortest distance between an atom of the substrate and one of the film.", "interface_dipole_eV": "How far joining raises the film's levels against the substrate's, from where a common vacuum level puts them."}, "search": ["the learned potential PET-MAD, with D3's dispersion, relaxed 32 placings, and has a work of separation of 0.35 J/m² for this one", "GaTe ends, before relaxing and in one cell of its face, in Te, Te₂ at 0.8 Å, Ga₂ at 1.5 Å, Ga at 2.4 Å", "Pr₂O₂Se ends, before relaxing and in one cell of its face, in O, Pr₂Se at 0.9 Å, O at 1.8 Å", "the potential has no spin, and was given La in place of Pr"], "other_endings": [], "bonding": "shortest distance across 3.24 Å (O–Te, the film's atom first); contacts within 1.17 times their covalent radii and 0.7 Å of both atoms' shortest: Pr–Te 3.1 per nm² at 3.38–3.69 Å", "structure": {"cell_A": [[-8.142, 0.0, 0.0], [2.036, -11.842, 0.0], [0.0, 0.0, 53.76]], "symbols": "Te Te Te Ga Ga Ga Ga Ga Ga Te Te Te Te Te Te Ga Ga Ga Ga Ga Ga Te Te Te Te Te Te Ga Ga Ga Ga Ga Ga Te Te Te Te Te Te Ga Ga Ga Ga Ga Ga Te Te Te Te Te Te Ga Ga Ga Ga Ga Ga Te Te Te Te Te Te Ga Ga Ga Ga Ga Ga Te Te Te O Pr Se Pr O O Pr Se Pr O O Pr Se Pr O O Pr Se Pr O O Pr Se Pr O O Pr Se Pr O O Pr Se Pr O O Pr Se Pr O O Pr Se Pr O O Pr Se Pr O O Pr Se Pr O O Pr Se Pr O O Pr Se Pr O O Pr Se Pr O O Pr Se Pr O O Pr Se Pr O O Pr Se Pr O O Pr Se Pr O", "substrate_atoms": 72, "positions_from_the_learned_potential_A": [[-6.11, -2.72, 6.88], [-6.11, -10.89, 7.6], [-0.0, -6.37, 7.7], [-0.0, -1.63, 8.23], [-6.11, -4.82, 8.49], [-0.01, -10.27, 9.23], [-0.0, -7.94, 9.9], [0.0, -1.55, 10.64], [-6.11, -4.72, 10.91], [-6.11, -0.01, 11.41], [-6.11, -7.31, 11.53], [-0.0, -3.64, 12.26], [-6.11, -10.0, 14.41], [-0.0, -6.33, 15.15], [-6.11, -1.79, 15.27], [-0.0, -8.92, 15.76], [0.0, -0.24, 16.04], [-6.11, -5.72, 16.78], [-6.11, -3.38, 17.44], [-0.0, -8.85, 18.18], [0.0, -0.17, 18.46], [-6.11, -7.3, 18.95], [-0.0, -2.76, 19.07], [-0.0, -10.94, 19.8], [0.0, -5.45, 21.96], [-6.11, -1.78, 22.69], [-6.11, -9.12, 22.8], [-6.11, -4.37, 23.3], [-0.01, -7.58, 23.53], [-0.0, -1.19, 24.34], [-6.14, -10.7, 25.0], [-6.1, -4.24, 25.71], [-0.02, -7.54, 25.95], [0.03, -2.71, 26.57], [-0.03, -10.1, 26.66], [-6.1, -6.42, 27.19], [-2.04, -2.72, 6.88], [-2.04, -10.89, 7.6], [-4.07, -6.37, 7.7], [-4.07, -1.63, 8.23], [-2.04, -4.82, 8.49], [-4.08, -10.27, 9.23], [-4.07, -7.94, 9.9], [-4.07, -1.55, 10.64], [-2.04, -4.72, 10.91], [-2.04, -0.01, 11.41], [-2.04, -7.31, 11.53], [-4.07, -3.64, 12.26], [-2.04, -10.0, 14.41], [-4.07, -6.33, 15.15], [-2.04, -1.79, 15.27], [-4.07, -8.92, 15.76], [-4.07, -0.24, 16.04], [-2.04, -5.72, 16.78], [-2.04, -3.38, 17.44], [-4.07, -8.85, 18.18], [-4.07, -0.17, 18.46], [-2.04, -7.3, 18.95], [-4.07, -2.76, 19.07], [-4.07, -10.94, 19.8], [-4.07, -5.45, 21.96], [-2.04, -1.78, 22.69], [-2.02, -9.14, 22.76], [-2.04, -4.37, 23.31], [-4.04, -7.58, 23.52], [-4.08, -1.18, 24.32], [-2.02, -10.7, 24.98], [-1.99, -4.23, 25.73], [-4.06, -7.5, 25.92], [-4.06, -2.72, 26.53], [-4.08, -10.07, 26.6], [-2.03, -6.39, 27.27], [-3.29, -1.75, 46.88], [-0.54, -11.39, 46.33], [-7.97, -0.84, 46.36], [-5.34, -2.19, 45.93], [-4.66, -0.02, 45.15], [-0.04, -11.19, 43.98], [-0.67, -1.09, 43.21], [-6.16, -2.44, 43.02], [-2.13, -11.69, 42.84], [-2.76, -1.59, 42.08], [-0.21, -0.93, 40.8], [-6.94, -2.64, 40.01], [-4.96, -0.07, 39.87], [-2.31, -1.46, 39.74], [0.46, -11.07, 38.95], [-6.49, -2.52, 37.66], [-5.75, -0.28, 36.88], [-3.1, -1.66, 36.74], [0.91, -10.94, 36.6], [-7.85, -0.82, 35.82], [-5.34, -0.12, 34.51], [-3.92, -1.86, 33.74], [0.1, -11.13, 33.58], [-7.42, -0.63, 33.38], [-6.0, -2.36, 32.61], [-3.41, -1.7, 31.43], [-0.71, -11.36, 30.62], [1.24, -8.74, 30.28], [-5.5, -2.17, 30.23], [-2.76, -11.83, 29.71], [-2.61, -5.69, 46.88], [-1.9, -3.5, 46.33], [-7.3, -4.79, 46.36], [-4.67, -6.14, 45.93], [-3.99, -3.97, 45.15], [-1.4, -3.29, 43.98], [0.01, -5.03, 43.21], [-5.48, -6.39, 43.02], [-3.49, -3.79, 42.84], [-2.08, -5.54, 42.08], [0.47, -4.87, 40.8], [-6.26, -6.59, 40.01], [-4.28, -4.02, 39.87], [-1.63, -5.41, 39.74], [-0.89, -3.18, 38.95], [-5.81, -6.46, 37.66], [-5.08, -4.23, 36.88], [-2.42, -5.61, 36.74], [-0.44, -3.05, 36.6], [-7.17, -4.77, 35.82], [-4.66, -4.05, 34.52], [-3.24, -5.81, 33.78], [-1.26, -3.22, 33.59], [-6.75, -4.56, 33.4], [-5.34, -6.31, 32.68], [-2.73, -5.64, 31.49], [-2.08, -3.48, 30.66], [-0.1, -0.85, 30.26], [-4.85, -6.12, 30.33], [-4.14, -3.95, 29.75], [-1.93, -9.64, 46.88], [-1.22, -7.44, 46.33], [-6.62, -8.74, 46.36], [-3.99, -10.09, 45.93], [-3.31, -7.92, 45.15], [-0.72, -7.24, 43.98], [0.69, -8.98, 43.21], [-4.8, -10.33, 43.02], [-2.81, -7.74, 42.84], [-1.4, -9.48, 42.08], [1.15, -8.82, 40.8], [-5.58, -10.54, 40.01], [-3.61, -7.97, 39.87], [-0.95, -9.35, 39.74], [-0.22, -7.12, 38.95], [-5.13, -10.41, 37.66], [-4.4, -8.18, 36.88], [-1.74, -9.56, 36.74], [0.23, -6.99, 36.6], [-6.49, -8.71, 35.82], [-3.97, -8.02, 34.52], [-2.57, -9.77, 33.75], [-0.58, -7.18, 33.61], [-6.07, -8.53, 33.4], [-4.66, -10.27, 32.63], [-2.05, -9.62, 31.46], [-1.41, -7.43, 30.69], [0.57, -4.8, 30.32], [-4.18, -10.09, 30.25], [-3.51, -7.9, 29.83]], "relaxed_positions_A": [[-6.11, -2.72, 6.88], [-6.11, -10.89, 7.6], [-0.0, -6.37, 7.7], [-0.0, -1.63, 8.23], [-6.11, -4.82, 8.49], [-0.01, -10.27, 9.23], [-0.0, -7.94, 9.9], [0.0, -1.55, 10.64], [-6.11, -4.72, 10.91], [-6.11, -0.01, 11.41], [-6.11, -7.31, 11.53], [0.0, -3.64, 12.26], [-6.11, -10.0, 14.41], [0.0, -6.33, 15.15], [-6.11, -1.79, 15.27], [0.0, -8.92, 15.76], [0.0, -0.24, 16.04], [-6.11, -5.72, 16.78], [-6.11, -3.38, 17.44], [0.0, -8.85, 18.18], [0.0, -0.17, 18.46], [-6.11, -7.3, 18.95], [0.0, -2.76, 19.07], [0.0, -10.94, 19.8], [0.0, -5.45, 21.96], [-6.11, -1.78, 22.69], [-6.1, -9.1, 22.82], [-6.11, -4.37, 23.3], [-0.01, -7.56, 23.55], [0.0, -1.19, 24.33], [-6.12, -10.69, 25.0], [-6.1, -4.28, 25.72], [-0.03, -7.52, 25.98], [0.03, -2.73, 26.54], [-0.02, -10.1, 26.65], [-6.09, -6.43, 27.23], [-2.04, -2.72, 6.88], [-2.04, -10.89, 7.6], [-4.07, -6.37, 7.7], [-4.07, -1.63, 8.23], [-2.04, -4.82, 8.49], [-4.08, -10.27, 9.23], [-4.07, -7.94, 9.9], [-4.07, -1.55, 10.64], [-2.04, -4.72, 10.91], [-2.04, -0.01, 11.41], [-2.04, -7.31, 11.53], [-4.07, -3.64, 12.26], [-2.04, -10.0, 14.41], [-4.07, -6.33, 15.15], [-2.04, -1.79, 15.27], [-4.07, -8.92, 15.76], [-4.07, -0.24, 16.04], [-2.04, -5.72, 16.78], [-2.04, -3.38, 17.44], [-4.07, -8.85, 18.18], [-4.07, -0.17, 18.46], [-2.04, -7.3, 18.95], [-4.07, -2.76, 19.07], [-4.07, -10.94, 19.8], [-4.07, -5.45, 21.96], [-2.04, -1.78, 22.69], [-2.02, -9.13, 22.78], [-2.04, -4.37, 23.3], [-4.03, -7.57, 23.55], [-4.07, -1.19, 24.32], [-2.02, -10.7, 24.97], [-2.0, -4.25, 25.73], [-4.04, -7.5, 25.96], [-4.06, -2.73, 26.51], [-4.07, -10.08, 26.6], [-2.03, -6.38, 27.31], [-3.34, -1.76, 46.82], [-0.59, -11.4, 46.26], [-8.02, -0.86, 46.3], [-5.39, -2.2, 45.87], [-4.71, -0.04, 45.08], [-0.09, -11.2, 43.91], [-0.71, -1.1, 43.14], [-6.21, -2.45, 42.95], [-2.18, -11.7, 42.78], [-2.8, -1.6, 42.02], [-0.26, -0.94, 40.73], [-6.99, -2.66, 39.94], [-5.01, -0.09, 39.8], [-2.35, -1.47, 39.67], [0.42, -11.08, 38.88], [-6.54, -2.53, 37.6], [-5.8, -0.3, 36.81], [-3.15, -1.67, 36.67], [0.87, -10.95, 36.54], [-7.9, -0.83, 35.75], [-5.36, -0.13, 34.47], [-3.95, -1.88, 33.72], [0.07, -11.14, 33.56], [-7.45, -0.64, 33.35], [-6.03, -2.38, 32.59], [-3.42, -1.69, 31.44], [-0.71, -11.37, 30.65], [1.22, -8.76, 30.24], [-5.49, -2.16, 30.27], [-2.76, -11.83, 29.69], [-2.66, -5.71, 46.82], [-1.95, -3.51, 46.26], [-7.34, -4.8, 46.3], [-4.71, -6.15, 45.87], [-4.03, -3.98, 45.08], [-1.44, -3.3, 43.91], [-0.04, -5.05, 43.14], [-5.53, -6.4, 42.95], [-3.54, -3.81, 42.78], [-2.13, -5.55, 42.02], [0.42, -4.89, 40.73], [-6.31, -6.6, 39.94], [-4.33, -4.03, 39.8], [-1.68, -5.42, 39.67], [-0.94, -3.19, 38.88], [-5.86, -6.47, 37.6], [-5.12, -4.24, 36.81], [-2.47, -5.62, 36.67], [-0.49, -3.06, 36.54], [-7.22, -4.78, 35.75], [-4.68, -4.06, 34.47], [-3.28, -5.83, 33.75], [-1.28, -3.24, 33.56], [-6.77, -4.57, 33.37], [-5.37, -6.33, 32.64], [-2.75, -5.63, 31.47], [-2.07, -3.47, 30.68], [-0.12, -0.87, 30.22], [-4.83, -6.1, 30.34], [-4.12, -3.94, 29.7], [-1.98, -9.65, 46.82], [-1.27, -7.46, 46.26], [-6.66, -8.75, 46.3], [-4.03, -10.1, 45.87], [-3.35, -7.93, 45.08], [-0.77, -7.25, 43.91], [0.64, -8.99, 43.14], [-4.85, -10.35, 42.95], [-2.86, -7.75, 42.78], [-1.45, -9.5, 42.02], [1.1, -8.83, 40.73], [-5.63, -10.55, 39.94], [-3.65, -7.98, 39.8], [-1.0, -9.37, 39.67], [-0.26, -7.14, 38.88], [-5.18, -10.42, 37.6], [-4.44, -8.19, 36.81], [-1.79, -9.57, 36.67], [0.19, -7.01, 36.54], [-6.54, -8.73, 35.75], [-4.0, -8.02, 34.47], [-2.6, -9.79, 33.73], [-0.61, -7.19, 33.57], [-6.09, -8.54, 33.36], [-4.69, -10.29, 32.6], [-2.07, -9.6, 31.44], [-1.41, -7.43, 30.7], [0.56, -4.8, 30.27], [-4.16, -10.08, 30.28], [-3.49, -7.9, 29.77]], "largest_force_eV_per_A": 0.066}, "run_times": ["structure search with the learned potential PET-MAD and D3 (162 atoms): 259 s on 16 vCPUs (AMD EPYC).", "r²SCAN+rVV10 potentials and edges of a bulk crystal in our DFT code, 2 runs (5 to 12 atoms): 7 to 12 s each on 16 vCPUs (AMD EPYC, Intel Xeon).", "HSE06 band edges of a bulk crystal in our DFT code (12 atoms): 23 s on 16 vCPUs (Intel Xeon).", "HSE06 band edges of a bulk crystal in our DFT code (5 atoms): 22 s on 16 vCPUs (AMD EPYC).", "r²SCAN+rVV10 relaxation of a slab in our DFT code, 3 runs (72 to 162 atoms): 67 to 876 s each on 16 vCPUs (AMD EPYC, Intel Xeon).", "r²SCAN+rVV10 single point of a slab in our DFT code, 3 runs (72 to 162 atoms): 132 to 720 s each on 16 vCPUs (Intel Xeon)."]}